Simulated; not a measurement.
{"formula": "Pb2ZnSi2O7", "space_group": "P-42_1m", "property": "band gap", "method": {"name": "HSE06, without phonons or spin–orbit coupling, but for the values that name the coupling", "program": "dft", "known_error": "In our tests on 56 compounds of Tl, Pb or Bi, HSE06 without spin–orbit coupling missed the measured gap by 0.5 eV on average, and was usually too wide."}, "notes": ["The change that spin–orbit coupling makes to the gap is from HSE06 made self-consistent with it.", "In our tests on 16 gaps under 4 eV, HSE06 with the coupling was 0.2 eV narrower than measured on average, and it can be 1 eV narrower in an ionic crystal."], "values": {"band_gap_eV": 4.17, "gap_type": "direct", "valence_top_at": "Z", "conduction_bottom_at": "Z", "least_direct_gap_eV": 4.17, "band_gap_with_spin_orbit_eV": 3.93, "least_direct_gap_with_spin_orbit_eV": 3.93}, "structure": {"cell": {"a": 8.028, "c": 5.291}, "sites": [["Pb", "4e", 0.1732, 0.6732, 0.4945], ["Zn", "2a", 0, 0, 0], ["Si", "4e", 0.3573, 0.8573, 0.0471], ["O", "2c", 0, 0.5, 0.8959], ["O", "4e", 0.337, 0.837, 0.7473], ["O", "8f", 0.0816, 0.1897, 0.8022]], "relaxed_in": "r²SCAN", "starting_structure": "a guess, made by putting other elements into another crystal's structure, and relaxing or resizing it with learned potentials"}, "ground_state": {"method": "r²SCAN", "program": "dft", "energy_above_hull_meV_per_atom": 1, "band_gap_eV": 3.41, "band_gap_with_spin_orbit_eV": 3.17, "magnetic_order": "none"}, "run_times": {"this_property": ["HSE06 single point (24 atoms, 16 k-points): 20 s on 16 vCPUs (Intel Xeon).", "HSE06 single point with band energies (24 atoms, 12 k-points, bands at 1 k-point): 21 s on 16 vCPUs (Intel Xeon).", "HSE06+SOC single point with band energies (24 atoms, 12 k-points, bands at 1 k-point): 1.9 min on 32 vCPUs (Intel Xeon).", "Together these used 71 vCPU-minutes."]}}